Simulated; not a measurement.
{"series": "Single impacts of Ar at 14 eV on graphite(0001), aimed at point 5 of an evenly scattered sequence", "what_changes": "the angle from the normal", "about": "These values are gathered from the members' own records, and the series may have further members that aren't given here. A pair of members is compared in the methods that have both. The methods disagree on it if two put it in opposite orders, each by more than any stated margin, and it's otherwise too close to tell if one is within that margin. Signs are counted likewise. A percentage is null where the mean size is within the margin. Agreement between methods doesn't show that they're right.", "quantities": [{"quantity": "the share of its energy that the projectile takes away, in %", "methods_and_checks": ["Each value is from one trajectory of a neutral atom into a slab at rest, by Born–Oppenheimer dynamics in VASP in the functional that is named. In r²SCAN this method passed our check against measured scattering and trapping of noble gases on graphite, which doesn't test damage or sputtering. The periodic cells are small, which can change what leaves and the damage. Such cells were tested against much larger ones with Ar, on a learned potential. Where either cell lost an atom off its top, both lost as many in about 70%. The counts of broken bonds differed by 28% of their mean. Bonds are judged by distance."], "members": [{"member": "45°", "note": "In r²SCAN: The Ar is reflected, and keeps 6.10 eV (43.5% of its energy). Nothing else leaves within 176 fs. No bond is left broken or new. Its own record lists a doubt.", "r²SCAN": 43.5}, {"member": "60°", "note": "In r²SCAN: The Ar is reflected, and keeps 9.53 eV (68.0% of its energy). Nothing else leaves within 197 fs. No bond is left broken or new. Its own record lists a doubt.", "r²SCAN": 68.0, "PBEsol": 68.7}]}, {"quantity": "the projectile's greatest depth beneath the host's highest atom, in Å", "methods_and_checks": ["Each value is from one trajectory of a neutral atom into a slab at rest, by Born–Oppenheimer dynamics in VASP in the functional that is named. In r²SCAN this method passed our check against measured scattering and trapping of noble gases on graphite, which doesn't test damage or sputtering."], "members": [{"member": "45°", "note": "Its own record lists a doubt.", "r²SCAN": -1.62}, {"member": "60°", "note": "Its own record lists a doubt.", "r²SCAN": -1.91, "PBEsol": -1.87}]}, {"quantity": "the greatest kinetic energy of any of the slab's atoms, in eV", "methods_and_checks": ["Each value is from one trajectory of a neutral atom into a slab at rest, by Born–Oppenheimer dynamics in VASP in the functional that is named. In r²SCAN this method passed our check against measured scattering and trapping of noble gases on graphite, which doesn't test damage or sputtering."], "members": [{"member": "45°", "note": "Its own record lists a doubt.", "r²SCAN": 1.29}, {"member": "60°", "note": "Its own record lists a doubt.", "r²SCAN": 0.68, "PBEsol": 0.68}]}, {"quantity": "the potential energy at the step with the greatest force on the projectile, in eV", "methods_and_checks": ["Single points in VASP on structures from one r²SCAN trajectory for each member, counted from the slab at rest and the projectile far away. All the methods share those structures, and what an impact leaves is partly chance, so their agreement doesn't make a jump between members a trend. No such energy has been checked against a measurement."], "members": [{"member": "45°", "note": "Its own record lists a doubt.", "r²SCAN": 4.72, "r²SCAN+rVV10": 4.56, "PBEsol": 4.31, "RPBE": 5.05}, {"member": "60°", "note": "Its own record lists a doubt.", "r²SCAN": 2.66, "r²SCAN+rVV10": 2.52, "PBEsol": 2.42, "RPBE": 2.95}], "agreement": {"margin": 0.2, "all methods": {"on_each_member's_sign": {"agree": 2, "disagree": 0}, "on_each_pair's_order": {"agree": 1, "disagree": 0}}, "r²SCAN+rVV10 against r²SCAN": {"on_each_member's_sign": {"agree": 2, "disagree": 0}, "on_each_pair's_order": {"agree": 1, "disagree": 0}, "mean_difference": -0.15, "mean_absolute_difference_as_percent_of_the_mean_size": 4.1, "mean_absolute_difference_in_changes_between_members_as_percent_of_their_mean_size": 1.0}, "PBEsol against r²SCAN": {"on_each_member's_sign": {"agree": 2, "disagree": 0}, "on_each_pair's_order": {"agree": 1, "disagree": 0}, "mean_difference": -0.325, "mean_absolute_difference_as_percent_of_the_mean_size": 8.8, "mean_absolute_difference_in_changes_between_members_as_percent_of_their_mean_size": 8.3}, "RPBE against r²SCAN": {"on_each_member's_sign": {"agree": 2, "disagree": 0}, "on_each_pair's_order": {"agree": 1, "disagree": 0}, "mean_difference": 0.31, "mean_absolute_difference_as_percent_of_the_mean_size": 8.4, "mean_absolute_difference_in_changes_between_members_as_percent_of_their_mean_size": 1.9}}}]}